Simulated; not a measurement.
{"film": "amorphous In–Zn oxide (In:Zn = 1:5)", "defect": "one Cl in place of an O", "method": "Plane-wave PAW DFT in our DFT code, at the one k-point (¼, ¼, ¼) and at the film's own fixed lattice. r²SCAN found the structures, with the middle of a smooth cutoff at 330 eV in the searches and then at 540 eV. HSE06, DD-PBE0 and HISS are single points at those structures, at 510 eV. DD-PBE0 has 1/ε∞ = 0.253 of exact exchange, by the film's calculated ε∞, and HISS is a double range-separated hybrid. An even number of electrons was relaxed without spin, and then tested for a lower magnetic state in r²SCAN, but not in the hybrids. \"HSE06, relaxed\" is no single point, but has each structure converged again in HSE06. At each charge DFT relaxed starting structures about the site. Where a first round of those gave a form of the wanted sort, with an even number of electrons, a learned potential proposed more. The lowest form of that sort was taken, which needn't be the lowest in the cell. Where hops were searched, it then settled, step by step, into any lower minimum that it reaches with its charge kept, either over less than 0.2 eV or, if that minimum is no hop away, by a way no higher than its lowest hop. The film wasn't annealed about it. At +1 it's the ion Cl⁻ at the chosen O's site, or within 2.5 Å of it. At −1, r²SCAN searched for a form that traps two further electrons on metals, of which one lies within 4.2 Å of that site or of the ion. Where there is none, or the level (+1/−1) lies over the conduction edge, it's a shallow donor as far as this search shows, and any such trap is at most metastable. Its starts had the ion at or beside its site, so that form and level are for an ion that has had no time to diffuse away. Parting into a neutral vacancy and a distant ion is often lower, and is estimated apart, where both were calculated. That adds the vacancy's formation energy to that of the added ion that is its cell's lowest in r²SCAN, with no interaction or barrier. Charge 0 wasn't searched, since all three traps of one electron that we tested gave it to the band in a larger cell. A hop moves the defect by over 1.5 Å, or changes which anions are bonded to each other. It keeps its charge all the way, and in r²SCAN has a barrier back of at least 0.15 eV. Ways on which the charge leaves for a band weren't aimed at, and don't count. A move of under 2.5 Å counts only if the ion both loses a metal and gains one. Changing places with an O was hardly searched. A hop may only cross the void that it's in, and leaving that can take several times as much, so the lowest doesn't show how mobile it is. Its hops were aimed at places between the film's atoms. Most leave its own site vacant, though an O may move in. Those by way of a second vacancy, which may be far lower, weren't searched. A hop's barrier is r²SCAN's highest saddle over the start, with no zero-point energy or correction for images. Where it has several, those within 0.1 eV of that one were tested too, and some lower ones, as where its prefactor is large. Its rate adds the waiting time over any of them that lengthens the wait by a quarter or more in some method. An untested one may still be the slowest. A rate is along that one way, and counts no time in any minimum but the start. A hop's end may fall further. A single hop may be undone, so these aren't the activation energies of diffusion. Rates are from harmonic transition-state theory with quantum modes and no thermal expansion, times Skodje and Truhlar's tunnelling factor for a parabolic barrier. A prefactor is one saddle's rate divided by exp(−barrier/kT), so it includes the zero-point energy, which the barrier leaves out. Every method's rate has r²SCAN's prefactor, in which any other mode within 15 cm⁻¹ of zero counts as 15. A hop is a site's lowest of its sort in r²SCAN, even where the defect would sooner ionise. A site has no value where none of that sort was converged, and may have none where its search suggests a lower one, so those that have one needn't be typical. Nor has it one in a method in which the hop is shallow, with a filled level at its start or a counted saddle over the conduction edge or within 0.3 eV of it. Of a site's hops that end with the same sort of bonds among anions, only the lowest counts, and none does where a lower way was left unjoined. Two sites that lead to one form and hop count once. Each quantity is over the sites that have it in all the methods shown, if there are at least four, and a method that lacks over a fifth of its sites isn't shown. Any groups are by the metals about the defect's anion at the start.", "film's_making": "The film is modelled by 6 cubic, periodic and stoichiometric cells of 150 atoms, with no surface and no hydrogen of their own. A learned potential cooled each from a melt, at 30 K/ps from 1,900 to 700 K, at no pressure. Most compositions were cooled more slowly, but those like this one then tend to crystallise. 2 more of this film's cells were dropped for beginning to crystallise. r²SCAN relaxed the cells to zero pressure, though a cube keeps a shear stress of about 1 GPa, and aged them: it put a vacancy (neutral, and +2) or a proton at each O, or a hydride beside each metal atom, relaxed, undid that and relaxed again, and kept any form that was over 0.04 eV lower with no O–O or metal–metal bond. A wider search can still find lower ones. A sputtered or ALD film isn't made so, and its structure may differ.", "known_errors": {"hops": "At 14 sites of seven such defects in two compositions, r²SCAN's search was repeated with about twice the starts and paths. Two, of F and Cl in an O's place, found lower starts and hadn't ended. Of the others' 14 lowest barriers, eight stayed within 0.05 eV, and six fell, by 3 to 23%, so a lower hop is often missed. Converged again in cells four times as large, in r²SCAN at the lower cutoff, 13 barriers moved by 0.06 eV (root mean square; 4% of their mean), and one of them by about 20%. Another, which moves 26 atoms, didn't converge there. At the same structures, 94 r²SCAN barriers, none of them O₂'s, differed in VASP by 0.05 eV (root mean square; 4% of their mean), and the oxide ion's by 9%. Against the RPA at the same structures, 131 barriers of F, Cl, N₂ and the oxide ion differed by 8% in r²SCAN, 4% in HSE06, 5% in DD-PBE0 and 14% in HISS (root mean squares, over their mean of 1.3 eV). These defects' prefactors weren't tested, and nor was the harmonic approximation."}, "lab_check": {"hops": "We know of no measured barrier or rate that is surely this defect's, so these values are unchecked."}, "density_g/cm³": 5.92, "sites": "6 in 6 cells, each an O that was chosen at random, apart from its cell's others", "of_which_are_in_a_lower_form_of_their_cell,_to_which_the_defect_led,_and_needn't_be_typical": 3, "sites_at_which_a_hop_was_found,_by_charge": {"+1": 5}, "the barrier of the lowest hop found at charge +1 (Cl moves to another place), in eV": {"sites": 4, "mean": {"r²SCAN": 1.18, "HSE06": 1.23, "DD-PBE0": 1.23, "HISS": 1.33}, "standard_deviation": {"r²SCAN": 0.77, "HSE06": 0.79, "DD-PBE0": 0.79, "HISS": 0.72}, "least": {"r²SCAN": 0.3, "HSE06": 0.31, "DD-PBE0": 0.32, "HISS": 0.44}, "most": {"r²SCAN": 1.85, "HSE06": 1.91, "DD-PBE0": 1.91, "HISS": 1.95}, "note": "Those that have it needn't be typical."}, "log10 of the rate per second of the lowest hop found at charge +1 (Cl moves to another place), at 100 °C": {"sites": 4, "mean": {"r²SCAN": -3.2, "HSE06": -3.8, "DD-PBE0": -3.9, "HISS": -5.2}, "standard_deviation": {"r²SCAN": 11.3, "HSE06": 11.6, "DD-PBE0": 11.6, "HISS": 10.5}}, "log10 of the rate per second of the lowest hop found at charge +1 (Cl moves to another place), at 250 °C": {"sites": 4, "mean": {"r²SCAN": 1.3, "HSE06": 0.9, "DD-PBE0": 0.9, "HISS": -0.1}, "standard_deviation": {"r²SCAN": 8.3, "HSE06": 8.4, "DD-PBE0": 8.4, "HISS": 7.7}}, "log10 of the rate per second of the lowest hop found at charge +1 (Cl moves to another place), at 400 °C": {"sites": 4, "mean": {"r²SCAN": 3.8, "HSE06": 3.5, "DD-PBE0": 3.5, "HISS": 2.8}, "standard_deviation": {"r²SCAN": 6.5, "HSE06": 6.7, "DD-PBE0": 6.7, "HISS": 6.1}}}